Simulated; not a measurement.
{"material": "P-4m2 AlGaAs₂(100) [zincblende (110)] on R-3m RbLuS₂(10-14)", "family": "junctions of semiconductors and insulators", "design": {"substrate": "RbLuS2", "film": "AlGaAs2", "fit": 1}, "method": "One abrupt interface between two stoichiometric slabs in vacuum, at 0 K, with the film strained to the substrate. Indices are on the axes of each space group's standard setting. Each crystal was relaxed beforehand in r²SCAN+rVV10 in VASP. The learned potential PET-MAD ranked its faces and endings, and with D3 chose the arrangement, and but for magnetic metals and some other magnets set the film's thinning and inner displacements and each slab's far face, which DFT holds as they are. r²SCAN+rVV10 in our DFT code (PAW, 480 eV, dipole correction) relaxed up to 6 Å on each side of the interface, and the same atoms of each slab alone, for up to three pairs of endings. The values are those of the pair with the highest work of separation less the cost of its two cuts, which is the potential's less what the bare slabs gain in DFT. Band edges are those of the unstrained bulk crystals in HSE06, plus any spin–orbit shift from r²SCAN in VASP, lined up by the atoms' potentials in each slab's middle, and followed to the interface along any field there.", "check_against_measurements": {"summary": "The valence offsets were compared with published measurements on 103 pairs, whatever face was measured, and the conduction offsets on 40, many of them derived from measured gaps. They were 0.91 and 0.93 eV off (root mean square). Half of the valence offsets were within 0.38 eV, but 19 missed by over 1 eV, and the worst by 3.9 eV. Sorted afterwards, those with a face that is said to be made neutral by a partly filled plane, or with a warning of a field, did no better than predicting no change, and those with a gap of over 6 eV were about 1.2 eV off. The work and the dipole are unchecked. About a fifth of the library was added after this comparison: most of its magnets, ordered alloys and semimetals, every crystal of over 24 atoms, and those with Pr, Nd or a noble gas.", "properties": {"valence offset": {"bar": "missed, with a mean error in a change of 0.92 eV, against a bar of 0.35 and 1.76 for predicting no change", "least_change_taken_as_resolved": "0.95 eV"}, "conduction offset": {"bar": "missed, with a mean error in a change of 0.70 eV, against a bar of 0.35 and 1.42 for predicting no change", "least_change_taken_as_resolved": "0.95 eV"}}}, "known_limit": "Where our DFT code holds a lanthanide's 4f shell in the core, it uses pslibrary's PAW files with an added f projector. That projector was set by agreement with VASP, so a repeat in VASP isn't wholly independent.", "warnings": ["Under this face, AlGaAs₂'s ordered cell has planes with unlike shares of Ga and Al, where a random alloy's are alike. So its bare levels and the values belong to this ordering and ending, and needn't be the alloy's.", "The 4f electrons of Lu are held in the core, as for a trivalent atom, by pslibrary's PAW files with an added f projector that was set by agreement with VASP.", "AlGaAs₂ is a small ordered cell, which stands for a crystal whose mixed atoms are usually disordered. Its gap and band edges may differ from a random one's by a few tenths of an eV.", "Nothing tests how far the two crystals would react in time, or whether this interface could be grown. Other faces, endings or oxygen contents can give very different values."], "caution": "Some of these results are doubtful; see the notes after them.", "substrate": {"formula": "RbLuS2", "space_group": "R-3m", "lattice_lengths_A": [3.949, 3.949, 22.801], "face": "(10-14)", "cells_in_the_ending": 1, "outer_planes_before_relaxing": "RbLuS, S at 0.5 Å, RbLuS at 3.1 Å", "on_the_relaxed_bare_face": "each element's outermost atom lies at a depth of 0.0 Å for Rb, 0.1 Å for S and 0.5 Å for Lu", "hse06_gap_eV": 3.23, "r2scan_rvv10_gap_without_spin_orbit_coupling_eV": 2.69, "spin_orbit_coupling_included": true, "bare_ionisation_energy_eV": 5.08, "bare_electron_affinity_eV": 1.85}, "film": {"formula": "AlGaAs2", "space_group": "P-4m2", "lattice_lengths_A": [3.996, 3.996, 5.672], "face": "(100)", "cells_in_the_ending": 1, "outer_planes_before_relaxing": "AlAs, GaAs at 2.0 Å", "on_the_relaxed_bare_face": "each element's outermost atom lies at a depth of 0.0 Å for As, 0.7 Å for Al and 2.1 Å for Ga", "note": "The lattice lengths are the unstrained crystal's, and the bare levels the strained film's.", "hse06_gap_eV": 1.75, "r2scan_rvv10_gap_without_spin_orbit_coupling_eV": 1.46, "spin_orbit_coupling_included": true, "bare_ionisation_energy_eV": 5.48, "bare_electron_affinity_eV": 3.73}, "fit": "3 cells of AlGaAs₂(100) on 2 of RbLuS₂(10-14), with [010] along [1-210], in 70.0 Å² and 128 atoms; the film is strained by +4.2% and −1.2% in the plane and −1.2% along its normal", "values": {"valence_offset_eV": 1.17, "conduction_offset_eV": -0.31, "work_of_separation_J_per_m2": 0.7, "shortest_distance_across_A": 2.3, "interface_dipole_eV": 1.56, "alignment": "straddling (type I), with the lower conduction edge in AlGaAs₂ and the higher valence edge in AlGaAs₂"}, "standard_errors": {}, "definitions": {"valence_offset_eV": "The film's valence edge less the substrate's.", "conduction_offset_eV": "The film's conduction edge less the substrate's.", "work_of_separation_J_per_m2": "The energy to part the interface into two relaxed slabs, with the film still strained.", "shortest_distance_across_A": "The shortest distance between an atom of the substrate and one of the film.", "interface_dipole_eV": "How far joining raises the film's levels against the substrate's, from where a common vacuum level puts them."}, "search": ["the learned potential PET-MAD, with D3's dispersion, relaxed 32 placings of 2 pairs of endings, and has a work of separation of 0.71 J/m² for this one", "RbLuS₂ ends, before relaxing and in one cell of its face, in RbLuS, S at 0.5 Å, RbLuS at 3.1 Å", "AlGaAs₂ ends, before relaxing and in one cell of its face, in AlAs, GaAs at 2.0 Å", "AlGaAs₂'s indices are on its ordered cell's axes, and its (100) is the (110) face of its parent zincblende"], "other_endings": ["in the same DFT with AlGaAs₂ ending in GaAs, AlAs at 2.0 Å, which ranks 0.18 J/m² behind: valence offset +0.99 eV, conduction offset −0.49 eV, dipole +1.48 eV and work of separation 0.52 J/m², with a bare ionisation energy of 5.57 eV for AlGaAs₂ and Ga–S nearest across (its joined cell's furthest atom, of Rb, moved 1.85 Å; less sure, for a rearranged joined cell)"], "bonding": "shortest distance across 2.30 Å (Al–S, the film's atom first); contacts within 1.17 times their covalent radii and 0.7 Å of both atoms' shortest: Al–S 2.9 per nm² at 2.30–2.36 Å, As–Lu 2.9 per nm² at 2.89–2.92 Å, As–Rb 4.3 per nm² at 3.34–3.44 Å, Al–Rb 1.4 per nm² at 3.62 Å, Ga–Rb 1.4 per nm² at 3.83 Å", "structure": {"cell_A": [[3.949, 0.0, 0.0], [0.0, 17.726, 0.0], [0.0, 0.0, 56.0]], "symbols": "S Rb Lu S S Rb Lu S S Rb Lu S S Rb Lu S S Rb Lu S S Rb Lu S S Rb Lu S S Rb Lu S S Rb Lu S S Rb Lu S S Rb Lu S S Rb Lu S S Rb Lu S S Rb Lu S Ga As Al As Ga As Al As Ga As Al As Ga As Al As Ga As Al As Ga As Al As Ga As Al As Ga As Al As Ga As Al As Ga As Al As Ga As Al As Ga As Al As Ga As Al As Ga As Al As Ga As Al As Ga As Al As Ga As Al As Ga As Al As", "substrate_atoms": 56, "positions_from_the_learned_potential_A": [[1.98, 0.9, 6.79], [0.01, 7.06, 6.73], [0.0, 2.58, 7.26], [1.98, 4.45, 7.24], [0.0, 2.66, 9.83], [1.98, 0.02, 9.92], [1.97, 4.53, 9.94], [0.0, 6.33, 10.15], [1.97, 4.44, 12.65], [3.95, 1.83, 12.89], [3.95, 6.26, 12.89], [1.97, 8.08, 13.12], [3.95, 6.19, 15.58], [1.97, 3.59, 15.82], [1.97, 8.02, 15.82], [0.0, 0.98, 16.05], [1.97, 7.95, 18.52], [3.95, 5.34, 18.75], [3.95, 0.91, 18.75], [1.97, 2.74, 18.99], [3.95, 0.82, 21.55], [1.98, 7.23, 21.78], [1.98, 2.71, 21.75], [3.95, 4.55, 21.92], [1.98, 2.84, 24.46], [1.82, 17.45, 24.57], [3.95, 4.58, 24.61], [1.96, 6.52, 24.91], [1.98, 9.76, 6.79], [0.01, 15.93, 6.73], [0.0, 11.44, 7.26], [1.98, 13.32, 7.24], [0.0, 11.52, 9.83], [1.98, 8.88, 9.92], [1.97, 13.39, 9.94], [0.0, 15.2, 10.15], [1.97, 13.3, 12.65], [3.95, 10.69, 12.89], [3.95, 15.12, 12.89], [1.97, 16.94, 13.12], [3.95, 15.06, 15.58], [1.97, 12.45, 15.82], [1.97, 16.88, 15.82], [0.0, 9.84, 16.05], [1.97, 16.82, 18.52], [3.95, 14.21, 18.75], [3.95, 9.78, 18.75], [1.97, 11.6, 18.99], [3.95, 9.68, 21.37], [1.98, 15.86, 21.59], [1.97, 11.45, 21.62], [3.95, 13.33, 22.01], [1.97, 11.01, 24.17], [3.94, 8.96, 25.51], [3.94, 12.7, 24.63], [1.97, 14.36, 25.45], [3.92, 15.55, 48.57], [1.95, 2.54, 49.27], [1.95, 1.21, 47.18], [3.93, 17.47, 47.08], [3.92, 15.96, 45.1], [1.95, 2.65, 45.14], [1.94, 1.2, 43.15], [3.92, 17.46, 43.15], [3.92, 15.97, 41.18], [1.94, 2.67, 41.18], [1.94, 1.2, 39.2], [3.92, 17.46, 39.2], [3.92, 15.97, 37.23], [1.94, 2.67, 37.23], [1.94, 1.2, 35.26], [3.92, 17.46, 35.26], [3.92, 15.97, 33.28], [1.94, 2.67, 33.28], [1.94, 1.13, 31.43], [3.92, 17.44, 31.35], [3.91, 16.03, 29.34], [1.94, 2.69, 29.59], [1.9, 0.98, 27.95], [3.88, 17.5, 27.31], [3.92, 3.74, 48.57], [1.95, 8.45, 49.27], [1.95, 7.12, 47.18], [3.93, 5.65, 47.08], [3.92, 4.14, 45.1], [1.95, 8.56, 45.14], [1.94, 7.11, 43.15], [3.92, 5.64, 43.15], [3.92, 4.15, 41.18], [1.94, 8.58, 41.18], [1.94, 7.11, 39.2], [3.92, 5.64, 39.2], [3.92, 4.15, 37.23], [1.94, 8.58, 37.23], [1.94, 7.11, 35.26], [3.92, 5.64, 35.26], [3.92, 4.15, 33.28], [1.94, 8.58, 33.28], [1.94, 7.19, 31.2], [3.91, 5.71, 31.36], [3.92, 4.1, 29.55], [1.95, 8.5, 29.0], [1.96, 6.48, 27.27], [3.93, 5.14, 27.43], [3.92, 9.65, 48.57], [1.95, 14.36, 49.27], [1.95, 13.03, 47.18], [3.93, 11.56, 47.08], [3.92, 10.05, 45.1], [1.95, 14.47, 45.14], [1.94, 13.02, 43.15], [3.92, 11.55, 43.15], [3.92, 10.06, 41.18], [1.94, 14.48, 41.18], [1.94, 13.02, 39.2], [3.92, 11.55, 39.2], [3.92, 10.06, 37.23], [1.94, 14.48, 37.23], [1.94, 13.02, 35.26], [3.92, 11.55, 35.26], [3.92, 10.06, 33.28], [1.94, 14.48, 33.28], [1.94, 12.99, 31.28], [3.92, 11.48, 31.23], [3.93, 10.05, 29.15], [1.94, 14.6, 29.39], [1.96, 13.18, 27.43], [3.93, 11.76, 27.36]], "relaxed_positions_A": [[1.98, 0.9, 6.79], [0.01, 7.06, 6.73], [0.0, 2.58, 7.26], [1.98, 4.45, 7.24], [0.0, 2.66, 9.83], [1.98, 0.02, 9.92], [1.97, 4.53, 9.94], [0.0, 6.33, 10.15], [1.97, 4.44, 12.65], [3.95, 1.83, 12.89], [3.95, 6.26, 12.89], [1.97, 8.08, 13.12], [3.95, 6.19, 15.58], [1.97, 3.59, 15.82], [1.97, 8.02, 15.82], [0.0, 0.98, 16.05], [1.97, 7.95, 18.52], [3.95, 5.34, 18.75], [3.95, 0.91, 18.75], [1.97, 2.74, 18.99], [3.95, 0.84, 21.55], [1.97, 7.24, 21.78], [1.98, 2.71, 21.74], [3.95, 4.55, 21.93], [1.97, 2.84, 24.47], [1.82, 17.45, 24.55], [3.95, 4.57, 24.6], [1.97, 6.51, 24.9], [1.98, 9.76, 6.79], [0.01, 15.93, 6.73], [0.0, 11.44, 7.26], [1.98, 13.32, 7.24], [0.0, 11.52, 9.83], [1.98, 8.88, 9.92], [1.97, 13.39, 9.94], [0.0, 15.2, 10.15], [1.97, 13.3, 12.65], [3.95, 10.69, 12.89], [3.95, 15.12, 12.89], [1.97, 16.94, 13.12], [3.95, 15.06, 15.58], [1.97, 12.45, 15.82], [1.97, 16.88, 15.82], [0.0, 9.84, 16.05], [1.97, 16.82, 18.52], [3.95, 14.21, 18.75], [3.95, 9.78, 18.75], [1.97, 11.6, 18.99], [3.95, 9.7, 21.37], [1.98, 15.86, 21.59], [1.97, 11.45, 21.62], [3.95, 13.32, 22.0], [1.97, 11.04, 24.16], [3.94, 8.97, 25.48], [3.94, 12.73, 24.61], [1.97, 14.35, 25.46], [3.92, 15.56, 48.59], [1.95, 2.55, 49.28], [1.95, 1.22, 47.2], [3.92, 17.48, 47.1], [3.92, 15.97, 45.12], [1.95, 2.66, 45.16], [1.94, 1.21, 43.17], [3.92, 17.46, 43.17], [3.92, 15.98, 41.19], [1.94, 2.68, 41.19], [1.94, 1.21, 39.22], [3.92, 17.46, 39.22], [3.92, 15.98, 37.25], [1.94, 2.68, 37.25], [1.94, 1.21, 35.27], [3.92, 17.46, 35.27], [3.92, 15.98, 33.3], [1.94, 2.68, 33.3], [1.94, 1.13, 31.44], [3.92, 17.44, 31.36], [3.91, 16.04, 29.34], [1.94, 2.7, 29.58], [1.91, 1.0, 27.93], [3.88, 17.49, 27.3], [3.92, 3.74, 48.59], [1.95, 8.46, 49.28], [1.95, 7.13, 47.2], [3.92, 5.66, 47.1], [3.92, 4.15, 45.12], [1.95, 8.56, 45.16], [1.94, 7.11, 43.17], [3.92, 5.65, 43.17], [3.92, 4.16, 41.19], [1.94, 8.58, 41.19], [1.94, 7.11, 39.22], [3.92, 5.65, 39.22], [3.92, 4.16, 37.25], [1.94, 8.58, 37.25], [1.94, 7.11, 35.27], [3.92, 5.65, 35.27], [3.92, 4.16, 33.3], [1.94, 8.58, 33.3], [1.94, 7.19, 31.2], [3.92, 5.71, 31.37], [3.92, 4.1, 29.56], [1.95, 8.5, 29.0], [1.96, 6.47, 27.27], [3.93, 5.13, 27.43], [3.92, 9.65, 48.59], [1.95, 14.37, 49.28], [1.95, 13.04, 47.2], [3.92, 11.57, 47.1], [3.92, 10.06, 45.12], [1.95, 14.47, 45.16], [1.94, 13.02, 43.17], [3.92, 11.55, 43.17], [3.92, 10.07, 41.19], [1.94, 14.49, 41.19], [1.94, 13.02, 39.22], [3.92, 11.55, 39.22], [3.92, 10.07, 37.25], [1.94, 14.49, 37.25], [1.94, 13.02, 35.27], [3.92, 11.55, 35.27], [3.92, 10.07, 33.3], [1.94, 14.49, 33.3], [1.94, 13.0, 31.29], [3.92, 11.48, 31.25], [3.93, 10.06, 29.15], [1.94, 14.61, 29.39], [1.96, 13.17, 27.43], [3.93, 11.75, 27.36]], "largest_force_eV_per_A": 0.033}, "notes_on_the_results": {"warnings": ["The joined cell has rearranged, moving an atom of Rb in RbLuS₂ by 1.8 Å, and another search could end elsewhere."]}, "run_times": ["structure search with the learned potential PET-MAD and D3 (128 atoms): 261 s on 16 vCPUs (AMD EPYC).", "r²SCAN+rVV10 potentials and edges of a bulk crystal in our DFT code (4 atoms): 9 s on 16 vCPUs (AMD EPYC).", "HSE06 band edges of a bulk crystal in our DFT code (4 atoms): 22 s on 16 vCPUs (AMD EPYC).", "r²SCAN+rVV10 potentials and edges of a bulk crystal in our DFT code (4 atoms): 7 s on 16 vCPUs (Intel Xeon).", "HSE06 band edges of a bulk crystal in our DFT code (4 atoms): 9 s on 16 vCPUs (AMD EPYC).", "r²SCAN+rVV10 relaxation of a slab in our DFT code, 3 runs (56 to 128 atoms): 183 to 1,604 s each on 16 vCPUs (Intel Xeon).", "r²SCAN+rVV10 single point of a slab in our DFT code, 3 runs (56 to 128 atoms): 104 to 1,559 s each on 16 vCPUs (Intel Xeon).", "r²SCAN+rVV10 relaxation of a slab in our DFT code, 2 runs (72 atoms): 58 to 164 s each on 16 vCPUs (Intel Xeon).", "r²SCAN+rVV10 single point of a slab in our DFT code, 2 runs (72 atoms): 61 to 64 s each on 16 vCPUs (Intel Xeon)."]}